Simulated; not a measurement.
{"formula": "V2Mn12P7", "space_group": "P-6", "property": "magnetic ground state among collinear orders", "method": {"name": "r²SCAN", "program": "dft", "known_error": "On metals of V to Ni other than oxides and halides in our tests, it told rightly whether a magnet has a net moment or is an antiferromagnet in 82 of 96, made strong magnets' net moments 14% too large on average, and gave moments to 13 of 22 that have no magnetic order. Its competing phases and elements may have used any of our builds. Put on one zero, their energies agreed within 0.13 meV per atom in nine of ten, but about one magnetic run in fifty ended in another state."}, "notes": ["The moments are spins alone, and a site's is that within a sphere whose radius is about 0.4 of its atom's shortest bond.", "A label such as V1 counts that element's sites, in the structure's order.", "Moments that are too large can reverse the polarisation's sign, as they do in iron.", "In our tests r²SCAN made most magnetic metals' net moments too large, a few by over half. A weak moment can be several times too large, and even a large one may not be real.", "r²SCAN's large moments on Mn made several metals' volumes over 5% too large in our tests."], "caution": "Some of these results are doubtful; see the notes after them.", "structure": {"cell": {"a": 9.23, "c": 3.568}, "sites": [["V", "1a", 0, 0, 0], ["V", "1d", "1/3", "2/3", 0.5], ["Mn", "3j", 0.0968, 0.382, 0], ["Mn", "3j", 0.382, 0.2215, 0], ["Mn", "3k", 0.0597, 0.7683, 0.5], ["Mn", "3k", 0.5377, 0.1094, 0.5], ["P", "1e", "2/3", "1/3", 0], ["P", "3j", 0.0971, 0.6238, 0], ["P", "3k", 0.2407, 0.046, 0.5]], "relaxed_in": "r²SCAN", "starting_structure": "a guess, made by putting other elements into a known structure and scaling its cell"}, "values": {"magnetic_order": "ferrimagnetic", "kind_of_order_is_decided_in_this_method": true, "net_moment_μB_per_formula_unit": 4.85, "magnetisation_T": 0.21, "site_moments_μB": {"V1": -2.11, "V2": -2.2, "Mn1": 2.21, "Mn2": 2.25, "Mn3": 2.05, "Mn4": -3.5, "P2": -0.05, "P3": -0.05}, "spin_polarisation_at_fermi_level_percent": -66, "list_of_orders": [{"order": "the ground state's order (spins opposed in none of the Mn2–Mn3 pairs at 2.53 Å, none of the Mn1–Mn3 pairs at 2.54 Å, all of the Mn2–Mn4 pairs at 2.70 Å, all of the Mn1–V2 pairs at 3.02 Å and all of the Mn3–V1 pairs at 3.04 Å)", "energy_meV_per_magnetic_atom": -91}, {"order": "Mn opposed to V (spins opposed in none of the Mn2–Mn3 pairs at 2.53 Å, none of the Mn1–Mn3 pairs at 2.54 Å, none of the Mn2–Mn4 pairs at 2.70 Å, all of the Mn1–V2 pairs at 3.02 Å and all of the Mn3–V1 pairs at 3.04 Å)", "energy_meV_per_magnetic_atom": -42}, {"order": "spins opposed in none of the Mn2–Mn3 pairs at 2.53 Å, none of the Mn1–Mn3 pairs at 2.54 Å, none of the Mn2–Mn4 pairs at 2.70 Å, none of the Mn1–V2 pairs at 3.02 Å and all of the Mn3–V1 pairs at 3.04 Å", "energy_meV_per_magnetic_atom": -26}, {"order": "spins opposed in all of the Mn2–Mn3 pairs at 2.53 Å, none of the Mn1–Mn3 pairs at 2.54 Å, all of the Mn2–Mn4 pairs at 2.70 Å, all of the Mn1–V2 pairs at 3.02 Å and none of the Mn3–V1 pairs at 3.04 Å", "energy_meV_per_magnetic_atom": -2.7}, {"order": "parallel spins", "energy_meV_per_magnetic_atom": 0}]}, "ground_state": {"method": "r²SCAN", "program": "dft", "energy_above_hull_meV_per_atom": 77}, "notes_on_the_results": {"notes": ["By their coarse meshes of k-points, the list's energies can be several meV off.", "The polarisation is averaged over about 0.1 eV, and is negative since it favours the minority spin.", "Spins are parallel out to 2.61 Å, and opposed in all of the Mn2–Mn4 pairs at 2.70 Å and in all of the Mn3–Mn4 pairs at 2.72 Å.", "This is the lowest state found from 54 collinear starts. The list's distances and energies, per V or Mn atom, are from rougher runs with fewer k-points, on one structure close to the final one. With the two compared states relaxed and with the full k-points, this state lies 45 meV per V or Mn atom below parallel spins. The list leaves out further states, from −25 up."]}}